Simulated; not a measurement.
{"formula": "LaTaSn", "space_group": "P4/nmm", "property": "orbital make-up of the electronic states", "method": {"name": "r²SCAN, with Löwdin's projections of the states", "program": "our DFT code", "known_error": "In our tests on 61 crystals, our DFT code and VASP agreed within 0.05 eV on a centre and 1 point on a share nine times in ten, but another choice of orbitals often changes a share by 10 to 60% of itself, and typically moves a centre by 0.1 eV, or by 0.3 for an early metal's d and 0.7 for a metal's p."}, "notes": ["Our DFT code projects the states on free atoms' orbitals, made orthogonal by Löwdin's method, and our own script averages over energy, so counts and shares are approximate.", "A shell's centre is the mean energy of the middle 80% of its filled states, over all its element's atoms, and its marks are the means around their 10% and 90% points. Its count includes its share of the bonds, so a formally empty shell has one too.", "Energies are from the Fermi level, and states are counted down to −12 eV, or −17 for La 5d, Ta 5d, Sn 5s and Sn 5p. A shell may have gaps between its marks, so its centre is a mean and needn't be a level. Weight in a distant band can pull a mark far out, and the centre too.", "Densities of states are of both spins, and are converged to about 5%, except beside narrow peaks and in dips. Those at the Fermi level are averaged over about 0.1 eV, so beside a steep edge they take in its tail.", "The rest of the states lies in shells that aren't named, such as most elements' outer s, or in no orbital, as between the atoms. Most metals' empty p shells aren't projected on, so their neighbours' counts and shares take in part of that weight.", "The d shell of La is wide enough to take in part of the neighbours' states, so its weight in the filled states and at the Fermi level can be too high.", "The f shell of La is empty in the free atom, so its count is mixed in from other states, and its weight in the filled states and at the Fermi level depends much on the projection.", "These states are calculated without spin–orbit coupling, which would split Sn 5p and Ta 5d.", "The remaining notes are on the crystal's structure and ground state.", "r²SCAN can give a metal moments that are too large, or that the real one lacks, and can choose the wrong order."], "structure": {"origin_choice": 2, "cell": {"a": 4.259, "c": 8.769}, "sites": [["La", "2c", 0.25, 0.25, 0.3526], ["Ta", "2a", 0.75, 0.25, 0], ["Sn", "2c", 0.25, 0.25, 0.7728]], "relaxed_in": "r²SCAN", "starting_structure": "a guess, made by putting other elements into a known structure and scaling its cell"}, "values": {"filled_shells": {"La 5d": {"electrons_per_atom": 2.2, "centre_eV": -1.6, "lower_mark_eV": -5.5, "upper_mark_eV": -0.3}, "La 4f": {"electrons_per_atom": 0.1, "centre_eV": -1.16, "lower_mark_eV": -3.7, "upper_mark_eV": -0.2}, "Ta 5d": {"electrons_per_atom": 4.0, "centre_eV": -1.49, "lower_mark_eV": -4.2, "upper_mark_eV": -0.4}, "Sn 5s": {"electrons_per_atom": 1.3, "centre_eV": -7.52, "lower_mark_eV": -8.3, "upper_mark_eV": -5.1}, "Sn 5p": {"electrons_per_atom": 3.0, "centre_eV": -2.23, "lower_mark_eV": -4.1, "upper_mark_eV": -0.7}}, "states_at_the_fermi_level_per_eV_per_atom": 0.39, "mean_states_per_eV_per_atom_in_ranges_from_the_fermi_level": {"−1.5 to 0 eV": 0.99, "−0.3 to 0 eV": 0.7, "0 to 0.3 eV": 0.34, "0 to 1.5 eV": 0.63}, "shares_at_the_fermi_level_percent": {"Ta 5d": 47, "La 5d": 36, "Sn 5p": 7, "La 4f": 3, "the rest": 7}, "states_at_the_fermi_level_per_eV_per_atom_of_its_element": {"La 5d": 0.42, "La 4f": 0.038, "Ta 5d": 0.56, "Sn 5s": 0.004, "Sn 5p": 0.084}}, "ground_state": {"method": "r²SCAN", "program": "our DFT code", "energy_above_hull_meV_per_atom": 224, "magnetic_order": "ferromagnetic"}, "notes_on_the_results": {"notes": ["Within 1.5 eV of the Fermi level the density of states, per eV and atom and averaged over about 0.1 eV, is highest (1.66) at −0.95 eV. It stays above half of that from −1.13 to −0.18 eV. Within 1.5 eV of the Fermi level it is lowest (0.34) at +0.15 eV."]}, "run_times": {"this_property": ["Our DFT code, r²SCAN single point with density of states (6 atoms, 256 k-points, 2,048-point k-mesh for the density of states, spin-polarised): 54 s on 16 vCPUs (Intel Xeon)."]}}